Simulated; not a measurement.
{"formula": "Gd2RuGa6", "space_group": "Fm-3m", "property": "plasma frequency and Fermi velocity", "method": {"name": "r²SCAN", "program": "The DFT code and BoltzTraP2 26.3.1", "known_error": "In our tests on 28 metals, its plasma frequencies missed the measured ones by 13% in the median and were mostly too high, most of all in the magnets Fe and FeSn, at 1.7 and 2.6 times the measured."}, "notes": ["BoltzTraP2 interpolated the bands from 1056 irreducible k-points. The sums over the Fermi surface are at 300 K, without spin–orbit coupling, averaged over magnetic domains. The plasma frequency is Drude's, unscreened. All electrons are taken to have one mean free path λ, which isn't calculated. Correlations that make electrons heavier are left out.", "These are the figures of the magnetic order that is given, and can change much with that order.", "The remaining notes are on the crystal's structure and ground state.", "r²SCAN can choose the wrong magnetic order in a metal."], "values": {"plasma_frequency_eV": 3.21, "rms_fermi_velocity_1e5_m_per_s": 3.73, "resistivity_times_mean_free_path_1e-16_ohm_m2": 19.9}, "structure": {"cell": {"a": 8.746}, "sites": [["Gd", "8c", 0.25, 0.25, 0.25], ["Ru", "4a", 0, 0, 0], ["Ga", "24e", 0.2841, 0, 0]], "relaxed_in": "r²SCAN", "starting_structure": "a guess, made by putting other elements into another crystal's structure, and relaxing or resizing it with learned potentials"}, "ground_state": {"method": "r²SCAN", "program": "dft", "energy_above_hull_meV_per_atom": 32, "magnetic_order": "antiferromagnetic"}, "notes_on_the_results": {"notes": ["On their own k-mesh, these sums have 0.53 states per eV and atom at the Fermi level."]}, "run_times": {"this_property": ["r²SCAN single point with band energies, 10 runs (18 atoms, 256 k-points, spin-polarised): from 23 s (bands at 75 k-points) to 3.0 min (bands at 320 k-points) on 16 vCPUs, summing to 15 min.", "BoltzTraP2, band interpolation and Boltzmann transport, 5 runs (18 atoms, 14 bands): from 4 s (32 irreducible k-points) to 16 s (1,056 irreducible k-points) on 4 vCPUs (AMD EPYC), summing to 36 s.", "Together these used 4.0 vCPU-hours."]}}